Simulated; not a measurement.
{"series": "Adsorption of oxidants on bare β-Si₃N₄(0001)", "what_changes": "the oxidant", "about": "These values are gathered from the members' own records, and the series may have further members that aren't given here. A pair of members is compared in the methods that have both. The methods disagree on it if two put it in opposite orders, each by more than any stated margin, and it's otherwise too close to tell if one is within that margin. Signs are counted likewise. A percentage is null where the mean size is within the margin. Agreement between methods doesn't show that they're right.", "quantities": [{"quantity": "adsorption energy, in eV", "methods_and_checks": ["Plane-wave PAW DFT, with one adsorbate in a periodic slab's cell. A learned potential proposed the poses, r²SCAN+rVV10 relaxed the best, and the other functionals took its lowest structure, which they relaxed again on metals and left as it was elsewhere, so another form may be lower in them. Each value is for the lowest structure found in which the adsorbate stays whole, counted from the clean slab and the free adsorbate, and is negative for binding. A member that reacted in every start, or in effect in its lowest structure, is missing. Reactions weren't searched for and no barrier was calculated, so a member with no remark on a lower product may be only metastable too. Members can also differ in their cell, as each one's coverage shows, and unlike surfaces in their slab's thickness and in how fully they're ended."], "members": [{"member": "H2O2", "note": "0.7 per nm²; O bonded to the surface's Si at 1.81 Å, hydrogen-bonded; counted from a metastable form of the clean slab; the search also met a lower product of a reaction, at -6.72 eV in r²SCAN+rVV10; its class is unchecked against measurements", "r²SCAN+rVV10": -2.05, "rev-vdW-DF2": -1.82, "RPBE-D3": -1.62, "HSE06-D3": -1.98, "ωB97M-V": -1.97}, {"member": "O2", "note": "0.7 per nm²; O bonded to the surface's Si at 1.69 Å; counted from a metastable form of the clean slab; the search also met a lower product of a reaction, at -2.65 eV in r²SCAN+rVV10; its class is unchecked against measurements", "r²SCAN+rVV10": -1.26, "rev-vdW-DF2": -1.41, "RPBE-D3": -0.96, "HSE06-D3": -1.1, "ωB97M-V": -1.24}, {"member": "O3", "note": "0.7 per nm²; O bonded to the surface's Si at 1.69 Å; counted from a metastable form of the clean slab; the search also met a lower product of a reaction, at -5.44 eV in r²SCAN+rVV10; its class is unchecked against measurements", "r²SCAN+rVV10": -3.5, "rev-vdW-DF2": -3.05, "RPBE-D3": -2.67, "HSE06-D3": -3.09, "ωB97M-V": -3.16}, {"member": "N2O", "note": "0.7 per nm²; O bonded to the surface's Si at 1.69 Å; counted from a metastable form of the clean slab; its class is unchecked against measurements", "r²SCAN+rVV10": -2.6, "rev-vdW-DF2": -2.42, "RPBE-D3": -1.95, "HSE06-D3": -2.65, "ωB97M-V": -2.67}, {"member": "CO2", "note": "0.7 per nm²; C bonded to the surface's N at 1.33 Å; counted from a metastable form of the clean slab; its class is unchecked against measurements", "r²SCAN+rVV10": -3.67, "rev-vdW-DF2": -3.32, "RPBE-D3": -2.85, "HSE06-D3": -3.74, "ωB97M-V": -3.71}], "agreement": {"margin": 0.05, "all methods": {"on_each_member's_sign": {"agree": 5, "disagree": 0}, "on_each_pair's_order": {"agree": 10, "disagree": 0}}, "rev-vdW-DF2 against r²SCAN+rVV10": {"on_each_member's_sign": {"agree": 5, "disagree": 0}, "on_each_pair's_order": {"agree": 10, "disagree": 0}, "mean_difference": 0.212, "mean_absolute_difference_as_percent_of_the_mean_size": 10.4, "mean_absolute_difference_in_changes_between_members_as_percent_of_their_mean_size": 21.9}, "RPBE-D3 against r²SCAN+rVV10": {"on_each_member's_sign": {"agree": 5, "disagree": 0}, "on_each_pair's_order": {"agree": 10, "disagree": 0}, "mean_difference": 0.606, "mean_absolute_difference_as_percent_of_the_mean_size": 23.2, "mean_absolute_difference_in_changes_between_members_as_percent_of_their_mean_size": 23.1}, "HSE06-D3 against r²SCAN+rVV10": {"on_each_member's_sign": {"agree": 5, "disagree": 0}, "on_each_pair's_order": {"agree": 10, "disagree": 0}, "mean_difference": 0.104, "mean_absolute_difference_as_percent_of_the_mean_size": 5.8, "mean_absolute_difference_in_changes_between_members_as_percent_of_their_mean_size": 18.7}, "ωB97M-V against r²SCAN+rVV10": {"on_each_member's_sign": {"agree": 5, "disagree": 0}, "on_each_pair's_order": {"agree": 10, "disagree": 0}, "mean_difference": 0.066, "mean_absolute_difference_as_percent_of_the_mean_size": 4.2, "mean_absolute_difference_in_changes_between_members_as_percent_of_their_mean_size": 15.0}}}]}